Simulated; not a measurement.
{"film": "amorphous InGaZnO₄ of low density (5.53 g/cm³)", "defect": "an added N₂ molecule", "series": "N₂ molecules in amorphous InGaZnO₄ of low density (5.53 g/cm³), from site to site", "method": "Plane-wave PAW DFT in our DFT code, at the one k-point (¼, ¼, ¼) and at the film's own fixed lattice. r²SCAN found the structures, with the middle of a smooth cutoff at 330 eV in the searches and then at 540 eV. HSE06, DD-PBE0 and HISS are single points at those structures, at 510 eV. DD-PBE0 has 1/ε∞ = 0.292 of exact exchange, by the film's calculated ε∞, and HISS is a double range-separated hybrid. An even number of electrons was relaxed without spin, and then tested for a lower magnetic state in r²SCAN, but not in the hybrids. \"HSE06, relaxed\" is no single point, but has each structure converged again in HSE06. At each charge DFT relaxed starting structures about the site. Where a first round of those gave a form of the wanted sort, with an even number of electrons, a learned potential proposed more. The lowest form of that sort was taken, which needn't be the lowest in the cell. Where hops were searched, it then settled, step by step, into any lower minimum that it reaches with its charge kept, either over less than 0.2 eV or, if that minimum is no hop away, by a way no higher than its lowest hop. The film wasn't annealed about it. Only whole, neutral N₂ was searched. The first starts lay within about 3.5 Å of the chosen O, and were followed wherever they relaxed to. No dispersion correction was added, which would lower a molecule's energy in the film. Its turning and rattling are treated as harmonic vibrations, which is crude in a wide void. A hop moves the defect by over 1.5 Å, or changes which anions are bonded to each other. It keeps its charge all the way, and in r²SCAN has a barrier back of at least 0.15 eV. Ways on which the charge leaves for a band weren't aimed at, and don't count. A hop may only cross the void that it's in, and leaving that can take several times as much, so the lowest doesn't show how mobile it is. It starts beside its cell's widest void, so the barriers to leaving that are probably higher than those between narrower places. A hop's barrier is r²SCAN's highest saddle over the start, with no zero-point energy or correction for images. Where it has several, those within 0.1 eV of that one were tested too, and some lower ones, as where its prefactor is large. Its rate adds the waiting time over any of them that lengthens the wait by a quarter or more in some method. An untested one may still be the slowest. A rate is along that one way, and counts no time in any minimum but the start. A hop's end may fall further. A single hop may be undone, so these aren't the activation energies of diffusion. Climbing-image nudged elastic bands (NEBs) ran towards the likeliest neighbouring minima. A saddle was sought at each hump, and any that converged was relaxed down both sides, until saddles, or NEBs with no hump, joined the two ends, or a few rounds had run. The lowest hops found are given, with each sort of end in turn. Rates are from harmonic transition-state theory with quantum modes and no thermal expansion, times Skodje and Truhlar's tunnelling factor for a parabolic barrier. A prefactor is one saddle's rate divided by exp(−barrier/kT), so it includes the zero-point energy, which the barrier leaves out. Every method's rate has r²SCAN's prefactor, in which any other mode within 15 cm⁻¹ of zero counts as 15. The modes are the whole cell's, at the lower cutoff. Structures and charges are r²SCAN's. A way that was still unjoined after a few rounds of NEBs was dropped, unless those put it under every joined hop, in which case more were run. In, Ga and Zn count as bonded to O, F or N within 2.65, 2.35 and 2.5 Å, and to Cl within 0.35 more. Two anions are bonded within 2.1 Å, or 2.3 with Cl. A metal's count of O leaves out an added O₂. Its bond to O is broken or made if it passes that length by 0.15 Å on both sides.", "film's_making": "The film is modelled by 8 cubic, periodic and stoichiometric cells of 168 atoms, with no surface and no hydrogen of their own. A learned potential cooled each from a melt, at 10 K/ps from 1,900 to 700 K, in a swollen box that it then released, which left it less dense, with wider voids. r²SCAN relaxed the cells to zero pressure, though a cube keeps a shear stress of about 1 GPa, and aged them: it put a vacancy (neutral, and +2) or a proton at each O, or a hydride beside each metal atom, relaxed, undid that and relaxed again, and kept any form that was over 0.04 eV lower with no O–O or metal–metal bond. A wider search can still find lower ones. A sputtered or ALD film isn't made so, and its structure may differ.", "known_errors": "At 14 sites of seven such defects in two compositions, r²SCAN's search was repeated with about twice the starts and paths. Two, of F and Cl in an O's place, found lower starts and hadn't ended. Of the others' 14 lowest barriers, eight stayed within 0.05 eV, and six fell, by 3 to 23%, so a lower hop is often missed. Converged again in cells four times as large, in r²SCAN at the lower cutoff, 13 barriers moved by 0.06 eV (root mean square; 4% of their mean), and one of them by about 20%. Another, which moves 26 atoms, didn't converge there. At the same structures, 94 r²SCAN barriers, none of them O₂'s, differed in VASP by 0.05 eV (root mean square; 4% of their mean), and the oxide ion's by 9%. Against the RPA at the same structures, 131 barriers of F, Cl, N₂ and the oxide ion differed by 8% in r²SCAN, 4% in HSE06, 5% in DD-PBE0 and 14% in HISS (root mean squares, over their mean of 1.3 eV). These defects' prefactors weren't tested, and nor was the harmonic approximation.", "lab_check": "We know of no measured barrier or rate that is surely this defect's, so these values are unchecked.", "cell": {"atoms": "In24 Ga24 Zn24 O96", "side_Å": 12.94, "film's_density_g/cm³": 5.53}, "site": "cell 2, site 116, an O that was chosen beside its cell's widest void", "charges": [{"charge": "0", "start": {"it_is": "an N₂ molecule", "bonds": ["N–N at 1.096 Å"], "its_anions": [{"atom": "N", "its_metals_(and_how_many_O_each_has)": "none", "Bader_charge_e": -0.02}, {"atom": "N", "its_metals_(and_how_many_O_each_has)": "none", "Bader_charge_e": -0.06}]}, "search": "12 relaxations at neighbouring places, 17 NEBs and 5 saddles, some of which may be the same", "hops": [{"hop": "N₂ moves to another place", "its_move_Å": 4.23, "saddles_on_the_way": 1, "film's_change": {"furthest_move": "N by 4.48 Å", "move_over_0.5_Å": "2 N, 2 Zn and 2 O", "bonds_broken": "2 Zn–O", "bonds_made": "2 Ga–O and 1 Zn–O"}, "saddle": {"its_unstable_mode_moves_most": "N", "bonds": ["N–N at 1.101 Å"], "its_anions": [{"atom": "N", "its_metals_(and_how_many_O_each_has)": "none", "Bader_charge_e": 0.01}, {"atom": "N", "its_metals_(and_how_many_O_each_has)": "Zn at 2.39 Å (3 O)", "Bader_charge_e": -0.11}], "atoms_within_3.5_Å_of_the_moving_N_xyz": "N 0.00 0.00 0.00; N 0.58 -0.94 -0.05; Zn -0.11 -1.13 2.24; O 1.50 1.96 -0.51; O -1.27 0.46 -2.30; O -1.39 -2.03 1.18; O 1.12 0.26 2.50; Zn -0.76 2.27 -1.48; O 1.57 -0.79 -2.25; Ga -0.22 -1.01 -2.68; O -1.60 2.45 0.24; Ga 2.25 0.91 -1.87; Zn -0.84 -3.03 -0.28; In 2.04 2.19 1.65", "imaginary_wavenumber_cm⁻¹": 39}, "end": {"it_is": "an N₂ molecule", "bonds": ["N–N at 1.098 Å"], "its_anions": [{"atom": "N", "its_metals_(and_how_many_O_each_has)": "none", "Bader_charge_e": -0.01}, {"atom": "N", "its_metals_(and_how_many_O_each_has)": "Zn at 2.34 Å (3 O)", "Bader_charge_e": -0.09}]}, "end_over_the_start_eV": {"r²SCAN": 0.89, "HSE06": 0.93, "DD-PBE0": 0.95, "HISS": 1.0, "HSE06, relaxed": 0.93}, "barrier_eV": {"r²SCAN": 1.3, "HSE06": 1.29, "DD-PBE0": 1.29, "HISS": 1.31, "HSE06, relaxed": 1.3}, "barrier's_range_across_methods": {"eV": 0.02, "percent_of_their_mean": 1}, "zero-point_change_eV": 0.03, "rates": {"100 °C": {"prefactor_THz": 0.2, "log10_of_the_rate_per_second": {"r²SCAN": -6.2, "HSE06": -6.2, "DD-PBE0": -6.1, "HISS": -6.3, "HSE06, relaxed": -6.2}, "range_in_decades": 0.2}, "250 °C": {"prefactor_THz": 0.23, "log10_of_the_rate_per_second": {"r²SCAN": -1.1, "HSE06": -1.1, "DD-PBE0": -1.1, "HISS": -1.2, "HSE06, relaxed": -1.1}, "range_in_decades": 0.1}, "400 °C": {"prefactor_THz": 0.24, "log10_of_the_rate_per_second": {"r²SCAN": 1.7, "HSE06": 1.7, "DD-PBE0": 1.7, "HISS": 1.6, "HSE06, relaxed": 1.7}, "range_in_decades": 0.1}}}], "barriers_of_the_other_hops_that_were_found,_in_r²SCAN_at_the_lower_cutoff_eV": [3.93]}], "note_on_the_runs": "A run of rough relaxations has up to four, with the time of all and the steps of the longest.", "run_times": ["rough r²SCAN relaxations of a search, in our DFT code, 3 runs (170 atoms): 744 to 1,115 s each on 4 vCPUs (AMD EPYC, Intel Xeon).", "rough r²SCAN bands, with their saddles and descents, in our DFT code, 17 runs (170 atoms): 183 to 12,485 s each on 4 vCPUs (AMD EPYC, Intel Xeon).", "r²SCAN saddle search and single point, in our DFT code (170 atoms): 394 s on 8 vCPUs (AMD EPYC).", "single points in HSE06, DD-PBE0, HISS, with the search for lower states, in our DFT code, 2 runs (170 atoms): 44 to 52 s each on one H100.", "HSE06 saddle search and single point, in our DFT code (170 atoms): 50 s on one H100.", "r²SCAN relaxation and single point, in our DFT code (170 atoms): 675 s on 8 vCPUs (Intel Xeon).", "HSE06 relaxation and single point, in our DFT code (170 atoms): 28 s on one H100.", "the whole cell's rough r²SCAN force constants, by finite differences, in our DFT code, 2 runs (170 atoms): 225 to 231 s each on one H100."]}